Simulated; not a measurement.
{"formula": "Fr2RbInI6", "space_group": "Fm-3m", "property": "orbital make-up of the electronic states", "method": {"name": "r²SCAN+rVV10, with Löwdin's projections of the states", "program": "our DFT code", "known_error": "In our tests on 61 crystals, our DFT code and VASP agreed within 0.05 eV on a centre and 1 point on a share nine times in ten, but another choice of orbitals often changes a share by 10 to 60% of itself, and typically moves a centre by 0.1 eV, or by 0.3 for an early metal's d and 0.7 for a metal's p."}, "notes": ["Our DFT code projects the states on free atoms' orbitals, made orthogonal by Löwdin's method, and our own script averages over energy, so counts and shares are approximate.", "A shell's centre is the mean energy of the middle 80% of its filled states, over all its element's atoms, and its marks are the means around their 10% and 90% points. Its count includes its share of the bonds, so a formally empty shell has one too.", "Energies are from the valence-band top, and states are counted down to −17 eV. A shell may have gaps between its marks, so its centre is a mean and needn't be a level. Weight in a distant band can pull a mark far out, and the centre too.", "The shares of the highest filled and the lowest empty state are means over any states that are degenerate with them. Those within 0.3 eV can differ, since a flatter band nearby can outweigh that state.", "The rest of the states lies in shells that aren't named, such as most elements' outer s, or in no orbital, as between the atoms. Most metals' empty p shells aren't projected on, so their neighbours' counts and shares take in part of that weight.", "These states are calculated without spin–orbit coupling, which would split I 5p, In 5p and Rb 4p.", "The remaining notes are on the crystal's structure and ground state.", "Nearly all the compounds of Fr from which the hull is built are copies of like elements' compounds, so a missing competing phase is likelier than usual.", "The gap of a halide in r²SCAN+rVV10 is typically 25 to 35% too narrow, by our tests.", "With spin–orbit coupling a gap in r²SCAN+rVV10 is usually too narrow, so it needn't be nearer the real one than the gap without."], "values": {"filled_shells": {"Rb 4p": {"electrons_per_atom": 6.0, "centre_eV": -9.85, "lower_mark_eV": -10.4, "upper_mark_eV": -9.8}, "In 5s": {"electrons_per_atom": 1.0, "centre_eV": -5.6, "lower_mark_eV": -11.9, "upper_mark_eV": -4.7}, "In 5p": {"electrons_per_atom": 1.7, "centre_eV": null, "lower_mark_eV": null, "upper_mark_eV": -2.3}, "I 5p": {"electrons_per_atom": 5.5, "centre_eV": -1.01, "lower_mark_eV": -2.6, "upper_mark_eV": -0.3}}, "shares_within_0.3_eV_of_the_valence_band_top_percent": {"I 5p": 99, "the rest": 1}, "shares_within_0.3_eV_of_the_conduction_band_bottom_percent": {"In 5s": 43, "I 5p": 38, "the rest": 19}, "shares_of_the_highest_filled_state_percent": {"I 5p": 100}, "shares_of_the_lowest_empty_state_percent": {"In 5s": 43, "I 5p": 33, "the rest": 23}}, "structure": {"cell": {"a": 12.544}, "sites": [["Fr", "8c", 0.25, 0.25, 0.25], ["Rb", "4a", 0, 0, 0], ["In", "4b", 0.5, 0.5, 0.5], ["I", "24e", 0.269, 0, 0]], "relaxed_in": "r²SCAN+rVV10", "starting_structure": "a guess, made by putting other elements into another crystal's structure, with its cell estimated from like compounds, by learned potentials and a fit to DFT's volumes"}, "ground_state": {"method": "r²SCAN+rVV10", "program": "our DFT code", "energy_above_hull_meV_per_atom": 55, "magnetic_order": "none"}, "notes_on_the_results": {"notes": ["Part of In 5p lies far down, among the s bands, which pull its lower mark down to −11.5 eV, and can pull its centre too, which comes out at −5.27 eV, so neither is given as a value.", "The highest energy at which Rb 4p holds most of the states is −9.77 eV, and the next band begins 3.30 eV above that."]}, "run_times": {"this_property": ["Our DFT code, r²SCAN+rVV10 single point with density of states (10 atoms, 4×4×4 k-mesh, 8×8×8 k-mesh for the density of states): 22 s on 16 vCPUs (Intel Xeon)."]}}